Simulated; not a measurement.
{"reaction": "Ir(EtCp)(cod) + CH3 → Ir(cyclo[CH2CH2CHCHCH2CHCHCH])(EtCp) + CH4", "what": "Abstraction in the gas: CH3 takes H from C.", "abbreviations": {"EtCp": "ethylcyclopentadienyl, C7H9", "cod": "1,5-cyclooctadiene, C8H12"}, "about": "One reaction of two uncharged molecules in the gas. The first is a precursor for atomic layer or chemical vapour deposition, a fragment of one or the product of its earlier exchanges, and the other a co-reactant, etchant, by-product or radical that it may meet. Such reactions run where doses overlap, and are only analogues of those on a surface. The reaction was listed by rule, so the same pair may react faster in another way, and its molecules may never have been made. Each is taken as a monomer, though some, such as BH3 and many of Al's, dimerise. Formulas show which atoms are joined, and no multiple bonds.", "method": {"program": "PySCF 2.15.1, in Gaussian basis sets with density fitting. Elements beyond Kr have scalar-relativistic core potentials, and lighter ones no relativity.", "search": "The learned potential OrbMol-v2 searched each molecule's shapes, conformers and spins. It sought the path from random guesses with the bonds half made, and by drawing the free molecules together, and followed each saddle down on both sides. Isomers of one complex are taken to interconvert freely.", "structures": "The lowest few forms of each molecule and the lowest path's saddles were relaxed in ωB97X-D3(BJ), in def2-TZVP with def2-SVP on C and H. So were that path's intermediates, and the reactants' complex and the deepest one where the potential binds them by over 34 kJ/mol, in one whole spin. That functional also gave the harmonic vibrations (by finite differences), the dipoles, the Mayer bond orders and the Hirshfeld charges, whose free atoms are spherical, spin-restricted Hartree–Fock ones.", "energies": "Single points on those structures in def2-TZVPD, with no counterpoise correction. ωB97M-V is the main method, and each molecule has the spin that is lowest in it. Open shells are unrestricted, and so is a singlet saddle, pair's complex or molecule with a partly filled d shell, where ωB97X-D3(BJ) finds that lower. Those states were tested for stability only in that functional, from which the others start. The d⁰ molecules of Cr, Ru and Os were tested too, unless a doubt says otherwise, but are taken as open shells only where all four functionals prefer that by 8 kJ/mol or more, since exact exchange favours it. Other singlet molecules are restricted and untested. r²SCAN has no exact exchange, and usually puts barriers too low. Spin–orbit coupling is left out, but for the levels of free O, OH and halogen atoms, which are from separate first-order PBE0 runs in our DFT code.", "thermal_terms": "Ideal gases at 1 bar, of rigid rotors with unscaled harmonic vibrations, each in one conformer. The entropy of modes under about 100 cm⁻¹ is damped by Grimme's formula. All the methods share these terms.", "rates": "Transition-state theory from the free reactants over each saddle, with Eckart's tunnelling. That is in series with their meeting, as hard spheres 5 Å across, and with the products' parting, by detailed balance with such a meeting (or for a single product, with its falling apart at kT/h). They're forward rates, in the limit of high pressure, with any complex in a steady state. An error of 10 kJ/mol changes one eightfold at 300 °C. The shared entropies' error can be tenfold too, and isn't in the spread."}, "known_errors": ["Against measurements on small molecules, ωB97M-V missed three of our five marks. Its reaction enthalpies are off by 7 kJ/mol on average (8%) in 27 cases with no transition metal, which passed, and by 20 (24%) in 14 with one, which missed. Its 16 rates of abstraction are off threefold on average, which passed. Its 12 other rates are off twentyfold, and their changes between like cases by 106%, which missed. The worst are its only two of transition metals: Ti(NMe2)4 with NH3 is ten million times too slow, for no known reason, and Fe(CO)4 with H2, which changes spin, 20,000 times too fast. Its 20 activation energies are off by 7 kJ/mol (42%), which missed. In that order CCSD(T), which lacks that Ti case, is off by 6%, 16%, elevenfold, eightfold and 21%. Four more cases have no calculated rate. Nearly all the rates are of silanes and germanes, and none is of Mo, W, Ru, Rh or Ir, nor of an exchange between centres, a silylation, an addition to an oxo or a transfer of O.", "In 47 random cases with a rate, most of them small, a separate search from other random starts gave one over ten times higher in 1 (2%), by 300,000 times, and over ten times lower in 2.", "DFT refines only the potential's lowest saddle for a stage, unless that fails. "], "molecules": {"Ir(EtCp)(cod)": {"spin": "singlet", "reacting_bonds": ["C–H 1.10 Å, order 0.94"], "charges_e": ["Ir +0.19", "C -0.08"], "dipole_D": 1.19, "symmetry_number": 1}, "CH3": {"spin": "doublet", "dipole_D": 0.0, "symmetry_number": 6}, "Ir(cyclo[CH2CH2CHCHCH2CHCHCH])(EtCp)": {"spin": "doublet", "charges_e": ["Ir +0.19"], "dipole_D": 1.41, "symmetry_number": 1}, "CH4": {"spin": "singlet", "reacting_bonds": ["C–H 1.10 Å, order 1.00"], "dipole_D": 0.0, "symmetry_number": 12}}, "reaction_enthalpy_at_298_K_kJ_mol": {"ωB97M-V": -54.7, "PW6B95-D3(BJ)": -64.4, "PBE0-D3(BJ)": -58.6, "r²SCAN-D4": -60.1, "range": "9.7 kJ/mol, 16% of their mean size", "signs": "agree"}, "of_which_zero_point_kJ_mol": 1.6, "reaction_entropy_at_298_K_J_mol_K": 0.9, "ωB97M-V_reaction_free_energy_at_1_bar_kJ_mol": {"100 °C": -55.0, "200 °C": -55.2, "300 °C": -55.3, "400 °C": -55.3}, "paths": [{"whole_spin": "doublet", "tries": 224, "path": "The lowest found. A lower one may exist.", "stages": [{"saddle_between": "the reactants' complex and the products' complex, by descents on the potential, whose saddle is like this one", "imaginary_mode_cm-1": "1598i", "enthalpy_over_the_free_reactants_at_298_K_kJ_mol": {"ωB97M-V": 35.7, "PW6B95-D3(BJ)": 23.2, "PBE0-D3(BJ)": 19.2, "r²SCAN-D4": 17.2, "range": "18.5 kJ/mol, 78% of their mean size", "signs": "agree"}, "of_which_zero_point_kJ_mol": -3.5, "entropy_at_298_K_J_mol_K": -134.9, "parting": ["C–H 1.28 Å, order 0.54"], "forming": ["C–H 1.44 Å, order 0.49"], "charge_on_the_first_reactants_atoms_e": 0.04, "spin_on_them": 0.46, "structure_Å": "Ir 0.00 0.00 0.00; C -3.09 2.13 1.04; H -3.86 1.84 0.31; H -3.57 2.82 1.76; H -2.78 1.23 1.58; C -1.90 2.79 0.36; H -1.19 3.16 1.12; H -2.23 3.69 -0.20; C -1.15 1.89 -0.58; C -1.67 0.80 -1.32; H -2.70 0.43 -1.29; C -0.60 0.23 -2.10; H -0.70 -0.61 -2.79; C 0.58 1.02 -1.90; H 1.54 0.90 -2.39; C 0.25 2.02 -0.92; H 0.92 2.78 -0.53; C 0.72 -1.96 -0.08; H 0.74 -2.34 -1.11; C -0.57 -1.95 0.56; H -1.41 -2.30 -0.05; C -0.75 -2.17 2.06; H 0.04 -2.84 2.45; H -1.69 -2.69 2.25; C -0.74 -0.83 2.81; H -0.20 -1.01 3.96; H -1.76 -0.50 3.06; C 0.01 0.25 2.09; H -0.28 1.27 2.38; C 1.36 0.08 1.60; H 1.97 1.00 1.56; C 2.16 -1.20 1.85; H 3.22 -0.94 2.02; H 1.82 -1.67 2.78; C 2.04 -2.16 0.66; H 2.16 -3.21 0.97; H 2.85 -1.95 -0.06; C 0.45 -1.22 5.22; H 1.29 -0.52 5.19; H 0.74 -2.28 5.21; H -0.31 -0.98 5.97"}], "lowest_complexes_found": [{"what": "the reactants' complex", "enthalpy_over_the_free_reactants_at_298_K_kJ_mol": {"ωB97M-V": -6.9, "PW6B95-D3(BJ)": -7.3, "PBE0-D3(BJ)": -6.6, "r²SCAN-D4": -5.3, "range": "2.0 kJ/mol, of values near zero", "signs": "agree"}, "entropy_at_298_K_J_mol_K": -100.9, "parting": ["C–H 1.10 Å, order 0.94"], "forming": ["C–H 3.09 Å, order 0.00"], "charge_on_the_first_reactants_atoms_e": 0.0, "spin_on_them": 0.02}]}], "rates": {"°C": [100, 200, 300, 400], "log10_rate_constant_cm3_per_molecule_and_s": {"ωB97M-V": [-17.8, -16.9, -16.3, -15.8], "PW6B95-D3(BJ)": [-16.1, -15.6, -15.2, -14.8], "PBE0-D3(BJ)": [-15.6, -15.1, -14.8, -14.5], "r²SCAN-D4": [-15.3, -14.9, -14.6, -14.4], "range": [2.5, 2.0, 1.7, 1.4]}, "ωB97M-V_log10_chance_per_collision": [-8.5, -7.7, -7.1, -6.7], "ωB97M-V_limited_at_300_°C_by": "a saddle", "ωB97M-V_tunnelling_factor_at_the_highest_saddle": [6.2, 2.9, 2.1, 1.7]}, "run_times": ["search over shapes, conformers and spins, with the learned potential OrbMol-v2, 2 runs (36 to 37 atoms): 261 to 278 s each on 16 vCPUs (AMD EPYC).", "ωB97X-D3(BJ) relaxations and vibrations, and single points in four functionals, in PySCF, 2 runs (36 to 37 atoms): 9,769 to 11,325 s each on 16 vCPUs (AMD EPYC).", "search over shapes, conformers and spins, with the learned potential OrbMol-v2, 2 runs (4 to 5 atoms): 9 to 13 s each on 4 vCPUs (AMD EPYC, Intel Xeon).", "ωB97X-D3(BJ) relaxations and vibrations, and single points in four functionals, in PySCF, 2 runs (4 to 5 atoms): 15 to 17 s each on 4 vCPUs (AMD EPYC).", "search for a reaction's path, with the learned potential OrbMol-v2, 2 runs (41 atoms): 1,452 to 1,555 s each on 16 vCPUs (AMD EPYC, Intel Xeon).", "ωB97X-D3(BJ) saddle search and vibrations, and single points in four functionals, in PySCF (41 atoms): 18,162 s on 16 vCPUs (AMD EPYC).", "ωB97X-D3(BJ) relaxation of a complex, its vibrations, and single points in four functionals, in PySCF (41 atoms): 17,320 s on 16 vCPUs (AMD EPYC)."]}